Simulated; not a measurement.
{"series": "Core-level shifts of the host's atoms around a guest on a site of C next to S on a site of C in 4H-SiC", "what_changes": "the guest and the charge, and with them at times the shape or the kind of site", "about": "These values are gathered from the members' own records, and the series may have further members that aren't given here. A pair of members is compared in the methods that have both. The methods disagree on it if two put it in opposite orders, each by more than any stated margin, and it's otherwise too close to tell if one is within that margin. Signs are counted likewise. A percentage is null where the mean size is within the margin. Agreement between methods doesn't show that they're right.", "quantities": [{"quantity": "the Si 2p shift of the defect's own Si, or else of the one whose bonds it changes most, or if our count of bonds finds none, of the one within 5.5 Å that has the largest initial-state shift, against its own site in the perfect crystal (or, if it's on none, the mean of the sites), in eV", "methods_and_checks": ["Each is a ΔSCF shift in VASP, with a whole core hole, on r²SCAN's structure in a cell of 160 sites, and is positive for a higher binding energy. A small v is a vacancy. This method missed its lab check: r²SCAN's shifts of hosts' atoms were a mean 56% off those measured for the same bonds at surfaces, at interfaces and in films, mostly too large at charged defects and too small at neutral ones, and its shifts of guests were 89% off. That of Si–H in silicon had the wrong sign, and no metal's line was checked. In our tests on a few gas molecules, the frozen core of this PAW file for Si made Si 2p shifts about 10% larger than all-electron ΔSCF's in PySCF with bonds to F or Cl, and about 20% with bonds to O."], "members": [{"member": "B_C–S_C(+1)", "note": "The Si is on or near a site of its own, 1.9 Å from the nearest part of the defect, and has 2 C at 1.85 Å, 1 B at 1.87 Å and 1 S at 2.20 Å. The site of C that holds B is of kind 2 of 2, which has 4 Si at 1.89 Å in the perfect crystal. The site of C that holds S is of kind 1 of 2, which has 4 Si at 1.88 to 1.90 Å in the perfect crystal. Another Si's initial-state shift in r²SCAN is the other way, -0.34 eV against this one's +0.25.", "r²SCAN": 0.16, "HSE06": 0.21, "PBEsol": 0.17}, {"member": "B_C–S_C(-1)", "note": "The Si is on or near a site of its own, 1.9 Å from the nearest part of the defect, and has 2 C at 1.85 to 1.86 Å, 1 B at 1.87 Å and 1 S at 2.18 Å. The site of C that holds S is of kind 1 of 2, which has 4 Si at 1.88 to 1.90 Å in the perfect crystal. The site of C that holds B is of kind 2 of 2, which has 4 Si at 1.89 Å in the perfect crystal. Another Si's initial-state shift in r²SCAN is the other way, +0.33 eV against this one's -0.49.", "r²SCAN": -0.59, "HSE06": -0.56, "PBEsol": -0.57}, {"member": "N_C–S_C(+1)", "note": "The Si is on or near a site of its own, 1.9 Å from the nearest part of the defect, and has 2 C at 1.85 to 1.86 Å, 1 N at 1.87 Å, 3 Si at 2.40 to 2.58 Å and 1 S at 2.48 Å. The site of C that holds S is of kind 1 of 2, which has 4 Si at 1.88 to 1.90 Å in the perfect crystal. The site of C that holds N is of kind 2 of 2, which has 4 Si at 1.89 Å in the perfect crystal.", "r²SCAN": 0.04, "HSE06": 0.02, "PBEsol": 0.1}, {"member": "O_C–S_C(+2)", "note": "The Si is on or near a site of its own, 2.0 Å from the nearest part of the defect, and has 2 C at 1.87 to 1.88 Å, 1 O at 1.95 Å, 1 Si at 2.41 Å and 1 S at 2.46 Å. The site of C that holds O is of kind 2 of 2, which has 4 Si at 1.89 Å in the perfect crystal. The site of C that holds S is of kind 2 of 2, which has 4 Si at 1.89 Å in the perfect crystal.", "r²SCAN": 1.23, "HSE06": 1.32, "PBEsol": 1.21}, {"member": "O_C–S_C(0)", "note": "The Si is on or near a site of its own, 1.7 Å from the nearest part of the defect, and has 1 O at 1.67 Å, 2 C at 1.88 to 1.91 Å, 2 Si at 2.32 to 2.62 Å and 1 S at 2.58 Å. The site of C that holds O is of kind 2 of 2, which has 4 Si at 1.89 Å in the perfect crystal. The site of C that holds S is of kind 1 of 2, which has 4 Si at 1.88 to 1.90 Å in the perfect crystal. Another Si's initial-state shift in r²SCAN is the other way, +0.61 eV against this one's -0.15.", "r²SCAN": -0.35, "HSE06": -0.34, "PBEsol": -0.29}, {"member": "S_C–S_C(0)", "note": "The Si is on or near a site of its own, 2.1 Å from the nearest part of the defect, and has 2 C at 1.81 Å, 2 S at 2.12 to 2.54 Å and 2 Si at 2.43 to 2.44 Å. The site of C that holds S is of kind 2 of 2, which has 4 Si at 1.89 Å in the perfect crystal. The site of C that holds S is of kind 1 of 2, which has 4 Si at 1.88 to 1.90 Å in the perfect crystal. Another Si's initial-state shift in r²SCAN is the other way, +0.62 eV against this one's -0.30.", "r²SCAN": -0.79, "HSE06": -0.82, "PBEsol": -0.65}], "agreement": {"margin": 0.1, "all methods": {"on_each_member's_sign": {"agree": 5, "disagree": 0, "too_close_to_tell": 1}, "on_each_pair's_order": {"agree": 13, "disagree": 0, "too_close_to_tell": 2}}, "HSE06 against r²SCAN": {"on_each_member's_sign": {"agree": 5, "disagree": 0, "too_close_to_tell": 1}, "on_each_pair's_order": {"agree": 15, "disagree": 0}, "mean_difference": 0.0217, "mean_absolute_difference_as_percent_of_the_mean_size": 7.3, "mean_absolute_difference_in_changes_between_members_as_percent_of_their_mean_size": 6.5}, "PBEsol against r²SCAN": {"on_each_member's_sign": {"agree": 5, "disagree": 0, "too_close_to_tell": 1}, "on_each_pair's_order": {"agree": 13, "disagree": 0, "too_close_to_tell": 2}, "mean_difference": 0.045, "mean_absolute_difference_as_percent_of_the_mean_size": 9.8, "mean_absolute_difference_in_changes_between_members_as_percent_of_their_mean_size": 7.8}}}]}